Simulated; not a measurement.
{"film": "amorphous In–Ga–Zn oxide (In:Ga:Zn = 2:1:1)", "defect": "one added F", "series": "Added F atoms in amorphous In–Ga–Zn oxide (In:Ga:Zn = 2:1:1), from site to site", "method": "Plane-wave PAW DFT in our DFT code, at the one k-point (¼, ¼, ¼) and at the film's own fixed lattice. r²SCAN found the structures, with the middle of a smooth cutoff at 330 eV in the searches and then at 540 eV. HSE06, DD-PBE0 and HISS are single points at those structures, at 510 eV. DD-PBE0 has 1/ε∞ = 0.267 of exact exchange, by the film's calculated ε∞, and HISS is a double range-separated hybrid. An even number of electrons was relaxed without spin, and then tested for a lower magnetic state in r²SCAN, but not in the hybrids. \"HSE06, relaxed\" is no single point, but has each structure converged again in HSE06. At each charge DFT relaxed starting structures about the site. Where a first round of those gave a form of the wanted sort, with an even number of electrons, a learned potential proposed more. The lowest form of that sort was taken, which needn't be the lowest in the cell. Where hops were searched, it then settled, step by step, into any lower minimum that it reaches with its charge kept, either over less than 0.2 eV or, if that minimum is no hop away, by a way no higher than its lowest hop. The film wasn't annealed about it. Only the ion F⁻ was searched, between the film's atoms or in the place of an O that it pushes out. The first starts lay within about 3.5 Å of the chosen O, and were followed wherever they relaxed to. A hop moves the defect by over 1.5 Å, or changes which anions are bonded to each other. It keeps its charge all the way, and in r²SCAN has a barrier back of at least 0.15 eV. Ways on which the charge leaves for a band weren't aimed at, and don't count. A move of under 2.5 Å counts only if the ion both loses a metal and gains one. Changing places with an O was hardly searched. A hop may only cross the void that it's in, and leaving that can take several times as much, so the lowest doesn't show how mobile it is. A hop's barrier is r²SCAN's highest saddle over the start, with no zero-point energy or correction for images. Where it has several, those within 0.1 eV of that one were tested too, and some lower ones, as where its prefactor is large. Its rate adds the waiting time over any of them that lengthens the wait by a quarter or more in some method. An untested one may still be the slowest. A rate is along that one way, and counts no time in any minimum but the start. A hop's end may fall further. A single hop may be undone, so these aren't the activation energies of diffusion. Climbing-image nudged elastic bands (NEBs) ran towards the likeliest neighbouring minima. A saddle was sought at each hump, and any that converged was relaxed down both sides, until saddles, or NEBs with no hump, joined the two ends, or a few rounds had run. The lowest hops found are given, with each sort of end in turn. Rates are from harmonic transition-state theory with quantum modes and no thermal expansion, times Skodje and Truhlar's tunnelling factor for a parabolic barrier. A prefactor is one saddle's rate divided by exp(−barrier/kT), so it includes the zero-point energy, which the barrier leaves out. Every method's rate has r²SCAN's prefactor, in which any other mode within 15 cm⁻¹ of zero counts as 15. The modes are the whole cell's, at the lower cutoff. Structures and charges are r²SCAN's. A way that was still unjoined after a few rounds of NEBs was dropped, unless those put it under every joined hop, in which case more were run. In, Ga and Zn count as bonded to O, F or N within 2.65, 2.35 and 2.5 Å, and to Cl within 0.35 more. Two anions are bonded within 2.1 Å, or 2.3 with Cl. A metal's count of O leaves out an added O₂. Its bond to O is broken or made if it passes that length by 0.15 Å on both sides.", "film's_making": "The film is modelled by 8 cubic, periodic and stoichiometric cells of 171 atoms, with no surface and no hydrogen of their own. A learned potential cooled each from a melt, at 10 K/ps from 1,900 to 700 K, at no pressure. r²SCAN relaxed the cells to zero pressure, though a cube keeps a shear stress of about 1 GPa, and aged them: it put a vacancy (neutral, and +2) or a proton at each O, or a hydride beside each metal atom, relaxed, undid that and relaxed again, and kept any form that was over 0.04 eV lower with no O–O or metal–metal bond. A wider search can still find lower ones. A sputtered or ALD film isn't made so, and its structure may differ.", "known_errors": "At 14 sites of seven such defects in two compositions, r²SCAN's search was repeated with about twice the starts and paths. Two, of F and Cl in an O's place, found lower starts and hadn't ended. Of the others' 14 lowest barriers, eight stayed within 0.05 eV, and six fell, by 3 to 23%, so a lower hop is often missed. Converged again in cells four times as large, in r²SCAN at the lower cutoff, 13 barriers moved by 0.06 eV (root mean square; 4% of their mean), and one of them by about 20%. Another, which moves 26 atoms, didn't converge there. At the same structures, 94 r²SCAN barriers, none of them O₂'s, differed in VASP by 0.05 eV (root mean square; 4% of their mean), and the oxide ion's by 9%. Against the RPA at the same structures, 131 barriers of F, Cl, N₂ and the oxide ion differed by 8% in r²SCAN, 4% in HSE06, 5% in DD-PBE0 and 14% in HISS (root mean squares, over their mean of 1.3 eV). These defects' prefactors weren't tested, and nor was the harmonic approximation.", "lab_check": "We know of no measured barrier or rate that is surely this defect's, so these values are unchecked.", "cell": {"atoms": "In36 Ga18 Zn18 O99", "side_Å": 13.0, "film's_density_g/cm³": 6.1}, "site": "cell 3, site 146, an O that was chosen at random, apart from its cell's others", "charges": [{"charge": "−1", "start": {"it_is": "a fluoride ion", "its_anions": [{"atom": "F", "its_metals_(and_how_many_O_each_has)": "Zn at 2.09 Å (3 O), Zn at 2.22 Å (3 O), In at 2.27 Å (5 O)", "Bader_charge_e": -0.8}]}, "search": "21 relaxations at neighbouring places, 24 NEBs and 25 saddles, some of which may be the same", "hops": [{"hop": "F moves to another place", "its_move_Å": 2.8, "its_metals": {"kept": "none", "lost": "InZn2", "gained": "InGaZn"}, "saddles_on_the_way": 2, "film's_change": {"furthest_move": "F by 2.80 Å", "move_over_0.5_Å": "1 F, 3 O and 1 Zn", "bonds_broken": "1 Zn–O", "bonds_made": "2 In–O, 1 Ga–O and 2 Zn–O"}, "saddle": {"its_unstable_mode_moves_most": "F", "its_anions": [{"atom": "F", "its_metals_(and_how_many_O_each_has)": "Ga at 2.15 Å (4 O), Zn at 2.30 Å (4 O)", "Bader_charge_e": -0.82}], "atoms_within_3.5_Å_of_the_moving_F_xyz": "F 0.00 0.00 0.00; Ga 1.34 -0.79 -1.48; Zn -1.74 -0.38 -1.45; O -0.30 -1.59 -1.95; O 1.74 1.05 -1.64; Zn 2.17 1.47 0.24; O 1.59 1.10 2.02; In 0.61 -0.87 2.68; O -1.01 0.51 2.66; Ga -0.02 1.98 2.17; O 2.43 -1.76 -0.39; O 0.10 -2.56 1.69; O -3.22 0.13 -0.26; Zn 0.31 1.78 -2.74; O -1.37 0.82 -2.97; O -0.92 3.07 1.06", "imaginary_wavenumber_cm⁻¹": 79}, "end": {"it_is": "a fluoride ion", "its_anions": [{"atom": "F", "its_metals_(and_how_many_O_each_has)": "Ga at 2.05 Å (4 O), In at 2.27 Å (5 O), Zn at 2.36 Å (4 O)", "Bader_charge_e": -0.82}]}, "end_over_the_start_eV": {"r²SCAN": 0.3, "HSE06": 0.25, "DD-PBE0": 0.25, "HISS": 0.31, "HSE06, relaxed": 0.26}, "barrier_eV": {"r²SCAN": 0.52, "HSE06": 0.5, "DD-PBE0": 0.52, "HISS": 0.63, "HSE06, relaxed": 0.52}, "barrier's_range_across_methods": {"eV": 0.13, "percent_of_their_mean": 24}, "zero-point_change_eV": -0.04, "rates": {"100 °C": {"prefactor_THz": 14.0, "log10_of_the_rate_per_second": {"r²SCAN": 6.1, "HSE06": 6.3, "DD-PBE0": 6.1, "HISS": 4.6, "HSE06, relaxed": 6.2}, "range_in_decades": 1.8}, "250 °C": {"prefactor_THz": 11.0, "log10_of_the_rate_per_second": {"r²SCAN": 8.0, "HSE06": 8.2, "DD-PBE0": 8.0, "HISS": 7.0, "HSE06, relaxed": 8.1}, "range_in_decades": 1.3}, "400 °C": {"prefactor_THz": 10.0, "log10_of_the_rate_per_second": {"r²SCAN": 9.1, "HSE06": 9.3, "DD-PBE0": 9.1, "HISS": 8.3, "HSE06, relaxed": 9.2}, "range_in_decades": 1.0}}}, {"hop": "F moves to another place", "its_move_Å": 2.69, "its_metals": {"kept": "In", "lost": "Zn2", "gained": "Ga"}, "saddles_on_the_way": 2, "film's_change": {"furthest_move": "F by 2.69 Å", "move_over_0.5_Å": "1 F, 4 O, 1 Zn and 1 In", "bonds_broken": "1 In–O and 2 Zn–O", "bonds_made": "2 In–O and 2 Zn–O"}, "saddle": {"its_unstable_mode_moves_most": "F", "its_anions": [{"atom": "F", "its_metals_(and_how_many_O_each_has)": "In at 2.12 Å (4 O), Zn at 2.50 Å (4 O)", "Bader_charge_e": -0.8}], "atoms_within_3.5_Å_of_the_moving_F_xyz": "F 0.00 0.00 0.00; In -1.07 1.63 0.83; Zn -0.28 0.56 -2.42; O -1.73 1.33 -1.27; Ga 0.16 -2.34 1.15; O 1.85 -1.60 1.01; O 0.68 1.65 2.01; O -0.32 -2.68 -0.63; O 1.41 -0.45 -2.64; In 1.84 -0.10 2.40; O -2.40 0.47 1.90; O -0.10 -1.27 2.83; O -3.11 -1.42 -0.40; Zn -2.86 -0.27 -1.92; O -1.31 -1.10 -3.04", "imaginary_wavenumber_cm⁻¹": 113}, "end": {"it_is": "a fluoride ion", "its_anions": [{"atom": "F", "its_metals_(and_how_many_O_each_has)": "Ga at 1.97 Å (5 O), In at 2.23 Å (5 O)", "Bader_charge_e": -0.8}]}, "end_over_the_start_eV": {"r²SCAN": 0.4, "HSE06": 0.42, "DD-PBE0": 0.43, "HISS": 0.48, "HSE06, relaxed": 0.42}, "barrier_eV": {"r²SCAN": 0.7, "HSE06": 0.72, "DD-PBE0": 0.74, "HISS": 0.84, "HSE06, relaxed": 0.72}, "barrier's_range_across_methods": {"eV": 0.14, "percent_of_their_mean": 18}, "zero-point_change_eV": -0.04, "rates": {"100 °C": {"prefactor_THz": 36.0, "log10_of_the_rate_per_second": {"r²SCAN": 4.1, "HSE06": 3.9, "DD-PBE0": 3.6, "HISS": 2.3, "HSE06, relaxed": 3.9}, "range_in_decades": 1.8}, "250 °C": {"prefactor_THz": 31.0, "log10_of_the_rate_per_second": {"r²SCAN": 6.8, "HSE06": 6.6, "DD-PBE0": 6.4, "HISS": 5.4, "HSE06, relaxed": 6.6}, "range_in_decades": 1.3}, "400 °C": {"prefactor_THz": 29.0, "log10_of_the_rate_per_second": {"r²SCAN": 8.2, "HSE06": 8.1, "DD-PBE0": 8.0, "HISS": 7.2, "HSE06, relaxed": 8.1}, "range_in_decades": 1.0}}}], "barriers_of_the_other_hops_that_were_found,_in_r²SCAN_at_the_lower_cutoff_eV": [1.22, 1.32]}], "note_on_the_runs": "A run of rough relaxations has up to four, with the time of all and the steps of the longest.", "run_times": ["rough r²SCAN relaxations of a search, in our DFT code, 6 runs (172 atoms): 348 to 1,314 s each on 4 vCPUs (Intel Xeon).", "rough r²SCAN bands, with their saddles and descents, in our DFT code, 24 runs (172 atoms): 259 to 4,761 s each on 4 vCPUs (AMD EPYC, AMD EPYC 9755, Intel Xeon).", "r²SCAN saddle search and single point, in our DFT code, 2 runs (172 atoms): 301 to 430 s each on 8 vCPUs (AMD EPYC 9755, Intel Xeon).", "single points in HSE06, DD-PBE0, HISS, with the search for lower states, in our DFT code, 4 runs (172 atoms): 40 to 44 s each on one H100.", "HSE06 saddle search and single point, in our DFT code, 2 runs (172 atoms): 30 to 33 s each on one H100.", "r²SCAN relaxation and single point, in our DFT code, 2 runs (172 atoms): 225 to 259 s each on 8 vCPUs (AMD EPYC 9755).", "HSE06 relaxation and single point, in our DFT code, 2 runs (172 atoms): 25 to 36 s each on one H100.", "the whole cell's rough r²SCAN force constants, by finite differences, in our DFT code, 4 runs (172 atoms): 210 to 227 s each on one H100.", "single points in r²SCAN, HSE06, DD-PBE0, HISS, with the search for lower states, in our DFT code, 2 runs (172 atoms): 61 to 64 s each on one H100."]}